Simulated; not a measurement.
{"formula": "BaTcH9", "space_group": "P6_3/mmc", "property": "effective masses", "method": {"name": "r²SCAN without spin–orbit coupling or phonons, as the bare bands' conductivity masses, averaged over each edge's carriers at 300 K", "program": "The DFT code and BoltzTraP2 26.3.1", "known_error": "In our tests against HSE06 with spin–orbit coupling, r²SCAN's mean masses were 8% off for the electrons of 12 semiconductors and 13% off for the holes of nine, which were mostly too light."}, "notes": ["A carrier's mass is the harmonic mean over directions.", "The distance to the next band is the least at one k-point, among the states within 0.1 eV of the edge.", "Spin–orbit coupling splits a degenerate valence top, and can make the holes' density-of-states mass lighter.", "The remaining notes are on the crystal's structure and ground state.", "The gap in r²SCAN is typically 20 to 30% too narrow, by our tests."], "values": {"electron_mass_mₑ": 1.3, "electron_masses_by_direction_mₑ": {"in the ab plane": 2.2, "along c": 0.7}, "electron_density_of_states_mass_mₑ": 1.5, "effective_density_of_conduction_states_at_300_K_per_cm3": 4.4e+19, "conduction_bottom_at": "Γ", "distance_to_the_next_conduction_band_eV": 0.98, "hole_mass_mₑ": 1.1, "hole_masses_by_direction_mₑ": {"in the ab plane": 1.3, "along c": 0.88}, "hole_density_of_states_mass_mₑ": 1.7, "effective_density_of_valence_states_at_300_K_per_cm3": 5.7e+19, "valence_top_at": "Γ", "distance_to_the_next_valence_band_eV": 0.0}, "structure": {"cell": {"a": 5.207, "c": 9.653}, "sites": [["Ba", "2a", 0, 0, 0], ["Tc", "2c", "1/3", "2/3", 0.25], ["H", "6h", 0.1515, 0.303, 0.25], ["H", "12k", 0.466, 0.932, 0.1276]], "relaxed_in": "r²SCAN", "starting_structure": "a guess, made by putting other elements into another crystal's structure, and relaxing or resizing it with learned potentials"}, "ground_state": {"method": "r²SCAN", "program": "dft", "energy_above_hull_meV_per_atom": 0, "magnetic_order": "none"}, "notes_on_the_results": {"notes": ["Two bands meet at the valence top, to within 5 meV."]}, "run_times": {"this_property": ["r²SCAN single point with band energies (22 atoms, 75 k-points, bands at 30 k-points): 14 s on 4 vCPUs (Intel Xeon).", "r²SCAN single point with band energies, 4 runs (22 atoms, 75 k-points): from 3 s (bands at 64 k-points) to 14 s (bands at 320 k-points) on 16 vCPUs, summing to 39 s.", "BoltzTraP2, band interpolation and Boltzmann transport (22 atoms, 5 bands, 158 irreducible k-points): 4 s on 4 vCPUs (Intel Xeon).", "Together these used 12 vCPU-minutes."]}}